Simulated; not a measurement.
{"formula": "CoGaGe", "space_group": "P4/nmm", "property": "phonon spectrum", "method": {"name": "harmonic phonons by finite displacements in r²SCAN", "program": "The DFT code for the forces and phonopy 4.13 for the interpolation, with our own scripts for the force constants and sums", "known_error": "In our tests on crystals that r²SCAN makes magnetic metals, the highest optical frequency at Γ, without any longitudinal shift, was typically 4% from the measured one and at worst 19% (12 crystals), but it gave a stable ferromagnet (hcp Co) a large imaginary mode in two programs."}, "notes": ["The force constants are from frozen waves at 7 distinct wavevectors, on a superlattice that is at least 11 Å across.", "The electrons are smeared by 0.15 eV, which weakens any anomaly that comes from the Fermi surface.", "The sums over the modes are given whether or not the crystal survives to each temperature, and leave out anharmonicity, thermal expansion, the electrons' part and the spins' part.", "The k-points can move a metal's low modes far: in our tests a denser mesh raised one by half in one metal, and made a large imaginary one real in another.", "The spectrum is that of this magnetic state, and weak moments that the real metal lacks could hide an instability.", "An instability that the Fermi surface causes between the calculated wavevectors could be missed, as could a weak one to a uniform strain.", "The Debye temperature is that of a Debye spectrum with the same mean frequency, and can lie far from the usual one, which rests on the sound waves.", "The dispersion's lines are in the reciprocal axes of the conventional cell, and run from Γ up to the wave that doubles the primitive cell. A point with * is interpolated, which is least sure for the lowest branches, and can make a real mode imaginary.", "The remaining notes are on the crystal's structure and ground state.", "r²SCAN can give a metal moments that are too large, or that the real one lacks, and can choose the wrong order."], "caution": "The crystal's structure or ground state is in some doubt; see the notes after the results.", "values": {"has_imaginary_modes": false, "highest_frequency_cm-1": 307, "optical_frequencies_at_gamma_cm-1": [115, 115, 146, 148, 148, 167, 182, 182, 211, 211, 239, 263, 265, 265, 282], "frequencies_at_zone_boundary_cm-1": {"Z": [69, 69, 115, 115, 136, 139, 139, 160, 174, 186, 186, 188, 209, 209, 245, 264, 264, 307], "X": [107, 107, 117, 117, 151, 151, 159, 159, 179, 179, 187, 187, 214, 214, 234, 234, 277, 277], "R": [110, 110, 118, 118, 142, 142, 161, 161, 182, 182, 201, 201, 229, 229, 230, 230, 265, 265], "A": [112, 112, 122, 122, 126, 126, 130, 130, 170, 170, 213, 213, 236, 236, 250, 250, 274, 274], "M": [119, 119, 119, 119, 136, 136, 143, 143, 177, 177, 198, 198, 209, 209, 225, 225, 302, 302]}, "dispersion_cm-1": {"(ζ, 0, 0)": {"ζ = 0": [0, 0, 0, 115, 115, 146, 148, 148, 167, 182, 182, 211, 211, 239, 263, 265, 265, 282], "ζ = 1/8*": [30, 34, 55, 119, 121, 145, 146, 151, 159, 180, 189, 210, 212, 236, 253, 262, 270, 281], "ζ = 1/4*": [58, 66, 105, 130, 134, 140, 143, 150, 160, 176, 196, 207, 217, 227, 237, 254, 274, 280], "ζ = 3/8*": [84, 94, 125, 133, 146, 146, 146, 152, 169, 171, 192, 210, 210, 223, 224, 244, 276, 278], "ζ = 1/2": [107, 107, 117, 117, 151, 151, 159, 159, 179, 179, 187, 187, 214, 214, 234, 234, 277, 277]}, "(ζ, ζ, 0)": {"ζ = 0": [0, 0, 0, 115, 115, 146, 148, 148, 167, 182, 182, 211, 211, 239, 263, 265, 265, 282], "ζ = 1/8*": [46, 47, 73, 116, 131, 145, 147, 152, 154, 178, 193, 209, 214, 233, 249, 254, 275, 281], "ζ = 1/4*": [85, 86, 118, 134, 139, 140, 142, 160, 161, 165, 190, 215, 219, 221, 229, 233, 283, 287], "ζ = 3/8*": [110, 116, 119, 128, 129, 137, 149, 161, 171, 178, 180, 205, 216, 218, 222, 222, 295, 298], "ζ = 1/2": [119, 119, 119, 119, 136, 136, 143, 143, 177, 177, 198, 198, 209, 209, 225, 225, 302, 302]}, "(0, 0, ζ)": {"ζ = 0": [0, 0, 0, 115, 115, 146, 148, 148, 167, 182, 182, 211, 211, 239, 263, 265, 265, 282], "ζ = 1/8*": [25, 25, 48, 115, 115, 146, 146, 150, 163, 182, 182, 211, 211, 236, 260, 265, 265, 286], "ζ = 1/4*": [47, 47, 93, 115, 115, 143, 143, 152, 159, 184, 184, 210, 210, 225, 254, 264, 264, 295], "ζ = 3/8*": [63, 63, 115, 115, 134, 140, 140, 141, 169, 186, 186, 206, 209, 209, 248, 264, 264, 304], "ζ = 1/2": [69, 69, 115, 115, 136, 139, 139, 160, 174, 186, 186, 188, 209, 209, 245, 264, 264, 307]}}, "density_of_states": {"bin_width_cm-1": 20, "percent_of_modes": [0, 0, 1, 2, 3, 9, 16, 12, 11, 7, 13, 10, 5, 6, 5, 0]}, "mean_frequency_cm-1": 179, "mean_frequency_by_element_cm-1": {"Co": 193, "Ga": 166, "Ge": 179}, "debye_temperature_of_the_mean_frequency_K": 344, "widest_gap_cm-1": 0, "zero_point_energy_meV_per_atom": 33.3, "vibrational_free_energy_meV_per_atom": {"50 K": 33, "100 K": 30, "200 K": 14, "298 K": -13, "600 K": -138, "1000 K": -364}, "vibrational_entropy_J_per_K_mol_atoms": {"50 K": 2.0, "100 K": 8.9, "200 K": 21.8, "298 K": 30.8, "600 K": 47.6, "1000 K": 60.2}, "isochoric_heat_capacity_J_per_K_mol_atoms": {"50 K": 5.4, "100 K": 14.8, "200 K": 21.6, "298 K": 23.3, "600 K": 24.5, "1000 K": 24.8}, "isochoric_specific_heat_at_298_K_J_per_g_K": 0.348, "mean_on_site_force_constant_N_per_m": {"Co": 140, "Ga": 126, "Ge": 152}, "rms_displacement_along_one_axis_at_298_K_Å": {"Co": 0.072, "Ga": 0.076, "Ge": 0.07}, "rms_displacement_along_one_axis_at_0_K_Å": {"Co": 0.041, "Ga": 0.041, "Ge": 0.038}, "rms_displacement_by_axis_at_298_K_Å": {"Co": {"c": 0.076, "perpendicular to c": 0.07}, "Ga": {"c": 0.066, "perpendicular to c": 0.08}, "Ge": {"c": 0.063, "perpendicular to c": 0.074}}}, "structure": {"origin_choice": 2, "cell": {"a": 3.959, "c": 5.433}, "sites": [["Co", "2a", 0.75, 0.25, 0], ["Ga", "2c", 0.25, 0.25, 0.279], ["Ge", "2c", 0.25, 0.25, 0.7369]], "relaxed_in": "r²SCAN", "starting_structure": "a guess, made by putting other elements into another crystal's structure, and relaxing or resizing it with learned potentials"}, "ground_state": {"method": "r²SCAN", "program": "dft", "energy_above_hull_meV_per_atom": 0, "magnetic_order": "antiferromagnetic", "kind_of_order_is_decided_in_this_method": false}, "notes_on_the_results": {"notes": ["The zone's boundary is listed only where a wave doubles the cell. The softest mode there has 38% of its kinetic energy on Ga, 37% on Ge and 24% on Co, and moves the atoms mostly perpendicular to c.", "The spectrum has no gap wider than 6 cm⁻¹.", "The forces are those of its calculated antiferromagnetic order at 0 K.", "The remaining notes are on the crystal's structure and ground state.", "Learned potentials relaxed some other structures of this formula and put them higher, and DFT didn't calculate them, so one may still be lower.", "The magnetic order is undecided, since the lowest states are too close to rank with confidence."]}, "run_times": {"this_property": ["r²SCAN single point, 26 runs (spin-polarised): from 17 s (12 atoms, 600 k-points) to 4.0 min (48 atoms, 150 k-points) on 16 vCPUs, summing to 47 min.", "phonopy, phonon spectrum and thermal properties from given force constants (6 atoms): 2 s on 4 vCPUs (AMD EPYC).", "phonopy, phonon density of states from given force constants (6 atoms): 2 s on 4 vCPUs (AMD EPYC).", "phonopy, phonon dispersion from given force constants (6 atoms): 2 s on 4 vCPUs (AMD EPYC).", "Together these used 13 vCPU-hours."]}}